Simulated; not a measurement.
{"material": "Pm-3m SrTiO₃(110) on I-42d ZnGeAs₂(110)", "family": "junctions of semiconductors and insulators", "design": {"substrate": "ZnGeAs2", "film": "SrTiO3", "fit": 1}, "method": "One abrupt interface between two stoichiometric slabs in vacuum, at 0 K, with the film strained to the substrate. Indices are on the axes of each space group's standard setting. Each crystal was relaxed beforehand in r²SCAN+rVV10 in VASP. The learned potential PET-MAD ranked its faces and endings, and with D3 chose the arrangement, and but for magnetic metals and some other magnets set the film's thinning and inner displacements and each slab's far face, which DFT holds as they are. r²SCAN+rVV10 in our DFT code (PAW, 480 eV, dipole correction) relaxed up to 6 Å on each side of the interface, and the same atoms of each slab alone, for up to three pairs of endings. The values are those of the pair with the highest work of separation less the cost of its two cuts, which is the potential's less what the bare slabs gain in DFT. Band edges are those of the unstrained bulk crystals in HSE06, plus any spin–orbit shift from r²SCAN in VASP, lined up by the atoms' potentials in each slab's middle, and followed to the interface along any field there.", "check_against_measurements": {"summary": "The valence offsets were compared with published measurements on 103 pairs, whatever face was measured, and the conduction offsets on 40, many of them derived from measured gaps. They were 0.91 and 0.93 eV off (root mean square). Half of the valence offsets were within 0.38 eV, but 19 missed by over 1 eV, and the worst by 3.9 eV. Sorted afterwards, those with a face that is said to be made neutral by a partly filled plane, or with a warning of a field, did no better than predicting no change, and those with a gap of over 6 eV were about 1.2 eV off. The work and the dipole are unchecked. About a fifth of the library was added after this comparison: most of its magnets, ordered alloys and semimetals, every crystal of over 24 atoms, and those with Pr, Nd or a noble gas.", "properties": {"valence offset": {"bar": "missed, with a mean error in a change of 0.92 eV, against a bar of 0.35 and 1.76 for predicting no change", "least_change_taken_as_resolved": "0.95 eV"}, "conduction offset": {"bar": "missed, with a mean error in a change of 0.70 eV, against a bar of 0.35 and 1.42 for predicting no change", "least_change_taken_as_resolved": "0.95 eV"}}}, "known_limit": "Our DFT code often warns that a k-mesh, which is shifted off Γ, lacks the crystal's symmetry. For 107 bulk crystals with that warning, the HSE06 gaps were within 0.1 eV of VASP's. Its effect on the slabs is untested.", "warnings": ["Nothing tests how far the two crystals would react in time, or whether this interface could be grown. Other faces, endings or oxygen contents can give very different values."], "caution": "Some of these results are doubtful; see the notes after them.", "substrate": {"formula": "ZnGeAs2", "space_group": "I-42d", "lattice_lengths_A": [5.655, 5.655, 11.166], "face": "(110)", "cells_in_the_ending": 1, "outer_planes_before_relaxing": "ZnGeAs₂, ZnGeAs₂ at 2.0 Å", "on_the_relaxed_bare_face": "each element's outermost atom lies at a depth of 0.0 Å for As, 0.8 Å for Zn and 0.8 Å for Ge", "hse06_gap_eV": 1.02, "r2scan_rvv10_gap_without_spin_orbit_coupling_eV": 0.65, "spin_orbit_coupling_included": true, "bare_ionisation_energy_eV": 5.15, "bare_electron_affinity_eV": 4.12}, "film": {"formula": "SrTiO3", "space_group": "Pm-3m", "lattice_lengths_A": [3.902, 3.902, 3.902], "face": "(110)", "cells_in_the_ending": 1, "outer_planes_before_relaxing": "O, SrTiO at 1.4 Å, O₂ at 2.8 Å (the cut goes through a plane of O₂, and leaves it partly filled, with O)", "on_the_relaxed_bare_face": "each element's outermost atom lies at a depth of 0.0 Å for O, 1.0 Å for Sr and 1.1 Å for Ti", "note": "The lattice lengths are the unstrained crystal's, and the bare levels the strained film's.", "hse06_gap_eV": 3.34, "r2scan_rvv10_gap_without_spin_orbit_coupling_eV": 2.27, "spin_orbit_coupling_included": true, "bare_ionisation_energy_eV": 7.02, "bare_electron_affinity_eV": 3.69}, "fit": "2 cells of SrTiO₃(110) on 1 of ZnGeAs₂(110), with [1-11] along [1-11], in 44.6 Å² and 118 atoms; the film is strained by +2.5% and +1.2% in the plane and −1.0% along its normal", "values": {"valence_offset_eV": -3.32, "conduction_offset_eV": -1.0, "work_of_separation_J_per_m2": 1.13, "shortest_distance_across_A": 1.87, "interface_dipole_eV": -1.44, "alignment": "staggered (type II), with the lower conduction edge in SrTiO₃ and the higher valence edge in ZnGeAs₂"}, "standard_errors": {"valence_offset_eV": 0.2, "conduction_offset_eV": 0.2, "interface_dipole_eV": 0.2}, "definitions": {"valence_offset_eV": "The film's valence edge less the substrate's.", "conduction_offset_eV": "The film's conduction edge less the substrate's.", "work_of_separation_J_per_m2": "The energy to part the interface into two relaxed slabs, with the film still strained.", "shortest_distance_across_A": "The shortest distance between an atom of the substrate and one of the film.", "interface_dipole_eV": "How far joining raises the film's levels against the substrate's, from where a common vacuum level puts them.", "standard_errors": "Rough allowances for tied endings, a field in a slab, charge in r²SCAN's bands or a semimetal's gap on the k-mesh. They aren't statistical, and leave out the method's own error."}, "search": ["the learned potential PET-MAD, with D3's dispersion, relaxed 32 placings, and has a work of separation of 1.23 J/m² for this one", "ZnGeAs₂ ends, before relaxing and in one cell of its face, in ZnGeAs₂, ZnGeAs₂ at 2.0 Å", "SrTiO₃ ends, before relaxing and in one cell of its face, in O, SrTiO at 1.4 Å, O₂ at 2.8 Å (the cut goes through a plane of O₂, and leaves it partly filled, with O)"], "other_endings": [], "bonding": "shortest distance across 1.87 Å (O–Ge, the film's atom first); contacts within 1.17 times their covalent radii and 0.7 Å of both atoms' shortest: O–Ge 2.2 per nm² at 1.87 Å, O–Zn 2.2 per nm² at 2.04 Å, Sr–As 4.5 per nm² at 3.13–3.20 Å", "structure": {"cell_A": [[6.867, 0.0, 0.0], [-2.21, 6.502, 0.0], [0.0, 0.0, 56.0]], "symbols": "As Zn Ge As As Zn Ge As As Zn Ge As As Zn Ge As As Zn Ge As As Zn Ge As As Zn Ge As As Zn Ge As As Zn Ge As As Zn Ge As As Zn Ge As As Zn Ge As O Sr Ti O O O Sr Ti O O O Sr Ti O O O Sr Ti O O O Sr Ti O O O Sr Ti O O O Sr Ti O O O Sr Ti O O O Sr Ti O O O Sr Ti O O O Sr Ti O O O Sr Ti O O O Sr Ti O O O Sr Ti O O", "substrate_atoms": 48, "positions_from_the_learned_potential_A": [[1.35, 3.98, 6.72], [-0.75, 3.07, 7.49], [1.51, 6.15, 7.52], [5.85, 0.65, 6.95], [2.32, 0.85, 9.07], [2.26, 3.31, 8.94], [-2.17, 6.49, 9.05], [4.6, 4.05, 9.09], [5.75, 0.8, 11.07], [1.24, 6.5, 11.09], [5.75, 3.24, 11.08], [1.19, 4.05, 11.05], [4.63, 4.06, 13.07], [0.0, -0.0, 13.07], [2.33, 3.25, 13.07], [2.3, 0.81, 13.07], [1.2, 4.07, 15.07], [-1.11, 3.25, 15.07], [3.43, -0.0, 15.07], [5.73, 0.81, 15.07], [2.3, 0.81, 17.07], [2.33, 3.25, 17.07], [0.0, -0.0, 17.07], [4.63, 4.07, 17.07], [5.73, 0.81, 19.07], [1.22, 6.5, 19.07], [-1.11, 3.25, 19.07], [1.19, 4.06, 19.07], [4.63, 4.06, 21.07], [0.0, -0.0, 21.07], [2.33, 3.25, 21.07], [2.3, 0.81, 21.07], [1.2, 4.07, 23.07], [-1.11, 3.25, 23.07], [3.43, 0.0, 23.07], [5.73, 0.81, 23.07], [2.3, 0.81, 25.06], [2.33, 3.26, 25.09], [6.87, 0.01, 25.08], [4.63, 4.07, 25.05], [5.7, 0.81, 27.05], [3.39, 0.02, 27.1], [5.76, 3.26, 27.06], [1.19, 4.08, 27.07], [4.69, 4.03, 29.07], [0.12, 0.04, 28.95], [2.4, 3.11, 28.96], [2.45, 0.72, 29.16], [5.87, 0.86, 49.28], [1.52, 6.45, 48.23], [0.13, 0.06, 48.23], [1.62, 1.45, 48.29], [-0.55, 5.45, 47.04], [6.23, 0.6, 46.69], [1.48, 1.57, 45.47], [0.38, 4.88, 45.52], [1.55, 6.39, 45.51], [6.06, 0.72, 44.14], [-0.75, 5.6, 44.14], [1.55, 6.41, 42.78], [-1.89, 6.41, 42.78], [1.49, 1.53, 42.78], [-0.75, 5.6, 41.41], [6.06, 0.72, 41.41], [1.49, 1.53, 40.04], [0.38, 4.78, 40.04], [1.55, 6.41, 40.04], [6.06, 0.72, 38.68], [-0.75, 5.6, 38.68], [1.55, 6.41, 37.31], [-1.89, 6.41, 37.31], [1.49, 1.53, 37.31], [-0.81, 5.62, 35.8], [5.99, 0.75, 36.01], [1.47, 1.59, 34.7], [0.42, 4.87, 34.54], [1.54, 6.36, 34.58], [6.27, 0.5, 33.44], [-0.4, 5.32, 32.87], [1.8, 6.28, 31.74], [-1.78, 6.5, 32.03], [1.56, 1.45, 32.16], [6.19, 0.58, 30.72], [1.33, 4.12, 49.28], [-0.81, 3.2, 48.23], [2.46, 3.31, 48.23], [3.95, 4.7, 48.29], [3.99, 2.2, 47.04], [1.69, 3.85, 46.69], [3.81, 4.82, 45.47], [4.92, 1.62, 45.52], [-0.78, 3.14, 45.51], [1.52, 3.97, 44.14], [3.79, 2.35, 44.14], [-0.78, 3.16, 42.78], [2.65, 3.16, 42.78], [3.82, 4.78, 42.78], [3.79, 2.35, 41.41], [1.52, 3.97, 41.41], [3.82, 4.78, 40.04], [4.92, 1.53, 40.04], [-0.78, 3.16, 40.04], [1.52, 3.97, 38.68], [3.79, 2.35, 38.68], [-0.78, 3.16, 37.31], [2.65, 3.16, 37.31], [3.82, 4.78, 37.31], [3.74, 2.38, 35.8], [1.46, 3.98, 35.99], [3.81, 4.82, 34.69], [4.98, 1.59, 34.56], [-0.77, 3.09, 34.54], [1.76, 3.82, 33.4], [4.12, 2.05, 32.87], [-0.6, 3.05, 31.72], [2.79, 3.18, 32.07], [3.95, 4.61, 32.07], [1.73, 3.75, 30.57]], "relaxed_positions_A": [[1.35, 3.98, 6.72], [-0.75, 3.07, 7.49], [1.51, 6.15, 7.52], [5.85, 0.65, 6.95], [2.32, 0.85, 9.07], [2.26, 3.31, 8.94], [-2.17, 6.49, 9.05], [4.6, 4.05, 9.09], [5.75, 0.8, 11.07], [1.24, 6.5, 11.09], [5.75, 3.24, 11.08], [1.19, 4.05, 11.05], [4.63, 4.06, 13.07], [0.0, 0.0, 13.07], [2.33, 3.25, 13.07], [2.3, 0.81, 13.07], [1.2, 4.07, 15.07], [-1.11, 3.25, 15.07], [3.43, 0.0, 15.07], [5.73, 0.81, 15.07], [2.3, 0.81, 17.07], [2.33, 3.25, 17.07], [0.0, 0.0, 17.07], [4.63, 4.07, 17.07], [5.73, 0.81, 19.07], [1.22, 6.5, 19.07], [-1.11, 3.25, 19.07], [1.19, 4.06, 19.07], [4.63, 4.06, 21.07], [0.0, 0.0, 21.07], [2.33, 3.25, 21.07], [2.3, 0.81, 21.07], [1.2, 4.07, 23.07], [-1.11, 3.25, 23.07], [3.43, 0.0, 23.07], [5.73, 0.81, 23.07], [2.3, 0.81, 25.06], [2.33, 3.25, 25.08], [6.86, 0.0, 25.07], [4.63, 4.07, 25.05], [5.71, 0.81, 27.05], [3.37, 0.03, 27.11], [5.75, 3.26, 27.06], [1.18, 4.08, 27.07], [4.68, 4.0, 29.09], [0.11, 0.01, 28.96], [2.38, 3.11, 28.95], [2.44, 0.73, 29.2], [5.88, 0.86, 49.27], [1.53, 6.45, 48.22], [0.14, 0.06, 48.21], [1.63, 1.45, 48.28], [-0.54, 5.45, 47.02], [6.24, 0.6, 46.68], [1.49, 1.57, 45.46], [0.39, 4.87, 45.51], [1.56, 6.39, 45.49], [6.07, 0.72, 44.13], [-0.74, 5.59, 44.13], [1.56, 6.41, 42.76], [-1.88, 6.41, 42.76], [1.5, 1.53, 42.76], [-0.74, 5.59, 41.4], [6.07, 0.72, 41.4], [1.5, 1.53, 40.03], [0.39, 4.78, 40.03], [1.56, 6.41, 40.03], [6.07, 0.72, 38.66], [-0.74, 5.59, 38.66], [1.56, 6.41, 37.3], [-1.88, 6.41, 37.3], [1.5, 1.53, 37.3], [-0.8, 5.62, 35.8], [6.01, 0.75, 36.01], [1.48, 1.58, 34.69], [0.43, 4.86, 34.53], [1.55, 6.36, 34.59], [6.27, 0.5, 33.45], [-0.39, 5.33, 32.88], [1.8, 6.27, 31.73], [-1.79, 6.51, 32.02], [1.54, 1.46, 32.17], [6.17, 0.61, 30.73], [1.34, 4.11, 49.27], [-0.8, 3.2, 48.22], [2.47, 3.31, 48.21], [3.96, 4.7, 48.28], [4.0, 2.2, 47.02], [1.7, 3.85, 46.68], [3.82, 4.82, 45.46], [4.93, 1.62, 45.51], [-0.77, 3.13, 45.49], [1.53, 3.97, 44.13], [3.8, 2.34, 44.13], [-0.77, 3.16, 42.76], [2.66, 3.16, 42.76], [3.83, 4.78, 42.76], [3.8, 2.34, 41.4], [1.53, 3.97, 41.4], [3.83, 4.78, 40.03], [4.93, 1.53, 40.03], [-0.77, 3.16, 40.03], [1.53, 3.97, 38.66], [3.8, 2.34, 38.66], [-0.77, 3.16, 37.3], [2.66, 3.16, 37.3], [3.83, 4.78, 37.3], [3.75, 2.37, 35.81], [1.47, 3.98, 35.99], [3.83, 4.81, 34.68], [4.99, 1.58, 34.55], [-0.77, 3.1, 34.54], [1.77, 3.83, 33.39], [4.12, 2.05, 32.88], [-0.6, 3.05, 31.7], [2.78, 3.18, 32.05], [3.94, 4.62, 32.08], [1.71, 3.78, 30.57]], "largest_force_eV_per_A": 0.015}, "notes_on_the_results": {"warnings": ["The slab of SrTiO₃ carries a field, by which its levels are put 0.15 eV lower at the interface than in its middle. The values are less sure for that.", "SrTiO₃'s bare levels, and so the dipole, are those of its partly filled plane, and may be far from a real surface's. So may the line-up, where the crystals hardly bond.", "In r²SCAN's narrower gaps the two crystals' bands overlap, so charge that passes between them may make the offsets too small."]}, "run_times": ["structure search with the learned potential PET-MAD and D3 (118 atoms): 288 s on 16 vCPUs (Intel Xeon).", "r²SCAN+rVV10 potentials and edges of a bulk crystal in our DFT code, 2 runs (5 to 8 atoms): 4 to 7 s each on 16 vCPUs (AMD EPYC, Intel Xeon).", "HSE06 band edges of a bulk crystal in our DFT code, 2 runs (5 to 8 atoms): 5 to 28 s each on 16 vCPUs (Intel Xeon).", "r²SCAN+rVV10 relaxation of a slab in our DFT code, 3 runs (48 to 118 atoms): 103 to 481 s each on 16 vCPUs (AMD EPYC, Intel Xeon).", "r²SCAN+rVV10 single point of a slab in our DFT code, 3 runs (48 to 118 atoms): 42 to 250 s each on 16 vCPUs (AMD EPYC, Intel Xeon)."]}